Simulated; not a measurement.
{"material": "Pna2₁ BiInO₃(010) on P2₁/c As₂Se₃(010)", "family": "junctions of semiconductors and insulators", "design": {"substrate": "As2Se3", "film": "BiInO3", "fit": 1}, "method": "One abrupt interface between two stoichiometric slabs in vacuum, at 0 K, with the film strained to the substrate. Indices are on the axes of each space group's standard setting. Each crystal was relaxed beforehand in r²SCAN+rVV10 in VASP. The learned potential PET-MAD ranked its faces and endings, and with D3 chose the arrangement, and but for magnetic metals and some other magnets set the film's thinning and inner displacements and each slab's far face, which DFT holds as they are. r²SCAN+rVV10 in our DFT code (PAW, 480 eV, dipole correction) relaxed up to 6 Å on each side of the interface, and the same atoms of each slab alone, for up to three pairs of endings. The values are those of the pair with the highest work of separation less the cost of its two cuts, which is the potential's less what the bare slabs gain in DFT. Band edges are those of the unstrained bulk crystals in HSE06, plus any spin–orbit shift, lined up by the atoms' potentials in each slab's middle, and followed to the interface along any field there. The spin–orbit shifts of BiInO₃ are HSE06's own, on that build. They're how far the whole zone's edges move, against the mean potential, when the coupling is turned on. The spin–orbit shifts of As₂Se₃ are from r²SCAN in VASP.", "check_against_measurements": {"summary": "The valence offsets were compared with published measurements on 103 pairs, whatever face was measured, and the conduction offsets on 40, many of them derived from measured gaps. They were 0.91 and 0.93 eV off (root mean square). Half of the valence offsets were within 0.38 eV, but 19 missed by over 1 eV, and the worst by 3.9 eV. Sorted afterwards, those with a face that is said to be made neutral by a partly filled plane, or with a warning of a field, did no better than predicting no change, and those with a gap of over 6 eV were about 1.2 eV off. The work and the dipole are unchecked. About a fifth of the library was added after this comparison: most of its magnets, ordered alloys and semimetals, every crystal of over 24 atoms, and those with Pr, Nd or a noble gas.", "properties": {"valence offset": {"bar": "missed, with a mean error in a change of 0.92 eV, against a bar of 0.35 and 1.76 for predicting no change", "least_change_taken_as_resolved": "0.95 eV"}, "conduction offset": {"bar": "missed, with a mean error in a change of 0.70 eV, against a bar of 0.35 and 1.42 for predicting no change", "least_change_taken_as_resolved": "0.95 eV"}}}, "warnings": ["Nothing tests how far the two crystals would react in time, or whether this interface could be grown. Other faces, endings or oxygen contents can give very different values."], "caution": "Some of these results are doubtful; see the notes after them.", "substrate": {"formula": "As2Se3", "space_group": "P2_1/c", "lattice_lengths_A": [4.306, 9.982, 12.828], "face": "(010)", "cells_in_the_ending": 1, "outer_planes_before_relaxing": "Se₂, As₂Se at 1.0 Å, As₂Se at 2.2 Å, Se₂ at 3.0 Å", "on_the_relaxed_bare_face": "each element's outermost atom lies at a depth of 0.0 Å for Se and 0.8 Å for As", "hse06_gap_eV": 1.95, "r2scan_rvv10_gap_without_spin_orbit_coupling_eV": 1.47, "spin_orbit_coupling_included": true, "bare_ionisation_energy_eV": 5.66, "bare_electron_affinity_eV": 3.71}, "film": {"formula": "BiInO3", "space_group": "Pna2_1", "lattice_lengths_A": [5.972, 5.618, 8.322], "face": "(010)", "cells_in_the_ending": 1, "outer_planes_before_relaxing": "O₂, O at 0.5 Å, Bi₂In₂ at 1.1 Å, O₂ at 1.9 Å", "on_the_relaxed_bare_face": "each element's outermost atom lies at a depth of 0.0 Å for O, 0.7 Å for Bi and 1.1 Å for In", "note": "The lattice lengths are the unstrained crystal's, and the bare levels the strained film's.", "hse06_gap_eV": 3.68, "r2scan_rvv10_gap_without_spin_orbit_coupling_eV": 3.42, "spin_orbit_coupling_included": true, "bare_ionisation_energy_eV": 6.74, "bare_electron_affinity_eV": 3.07}, "fit": "2 cells of BiInO₃(010) on 2 of As₂Se₃(010), with [001] along [100], in 104.4 Å² and 240 atoms; the film is strained by +3.6% and +1.4% in the plane and −1.8% along its normal", "values": {"valence_offset_eV": -1.46, "conduction_offset_eV": 0.27, "work_of_separation_J_per_m2": 0.55, "shortest_distance_across_A": 1.76, "interface_dipole_eV": -0.38, "alignment": "straddling (type I), with the lower conduction edge in As₂Se₃ and the higher valence edge in As₂Se₃"}, "standard_errors": {}, "definitions": {"valence_offset_eV": "The film's valence edge less the substrate's.", "conduction_offset_eV": "The film's conduction edge less the substrate's.", "work_of_separation_J_per_m2": "The energy to part the interface into two relaxed slabs, with the film still strained.", "shortest_distance_across_A": "The shortest distance between an atom of the substrate and one of the film.", "interface_dipole_eV": "How far joining raises the film's levels against the substrate's, from where a common vacuum level puts them."}, "search": ["the learned potential PET-MAD, with D3's dispersion, relaxed 32 placings, and has a work of separation of 0.53 J/m² for this one", "As₂Se₃ ends, before relaxing and in one cell of its face, in Se₂, As₂Se at 1.0 Å, As₂Se at 2.2 Å, Se₂ at 3.0 Å", "BiInO₃ ends, before relaxing and in one cell of its face, in O₂, O at 0.5 Å, Bi₂In₂ at 1.1 Å, O₂ at 1.9 Å"], "other_endings": [], "bonding": "shortest distance across 1.76 Å (O–As, the film's atom first); contacts within 1.17 times their covalent radii and 0.7 Å of both atoms' shortest: O–As 1.0 per nm² at 1.76 Å, In–Se 2.9 per nm² at 2.81–2.99 Å", "structure": {"cell_A": [[8.613, 0.0, 0.0], [-0.109, 12.122, 0.0], [0.0, 0.0, 57.6]], "symbols": "Se Se As As Se Se As As Se Se Se Se As As Se Se As As Se Se Se Se As As Se Se As As Se Se Se Se As As Se Se As As Se Se Se Se As As Se Se As As Se Se Se Se As As Se Se As As Se Se Se Se As As Se Se As As Se Se Se Se As As Se Se As As Se Se Se Se As As Se Se As As Se Se Se Se As As Se Se As As Se Se O O O Bi In In Bi O O O O O O Bi In In Bi O O O O O O Bi In In Bi O O O O O O Bi In In Bi O O O O O O Bi In In Bi O O O O O O Bi In In Bi O O O O O O Bi In In Bi O O O O O O Bi In In Bi O O O O O O Bi In In Bi O O O O O O Bi In In Bi O O O O O O Bi In In Bi O O O O O O Bi In In Bi O O O O O O Bi In In Bi O O O O O O Bi In In Bi O O O", "substrate_atoms": 100, "positions_from_the_learned_potential_A": [[2.31, 10.37, 7.29], [2.38, 4.96, 7.44], [3.85, 12.05, 8.14], [3.94, 3.3, 8.28], [0.33, 7.64, 8.34], [2.53, 1.57, 9.28], [1.75, 9.35, 9.37], [1.75, 6.02, 9.49], [0.17, 11.0, 10.2], [0.22, 4.33, 10.37], [4.12, 7.92, 12.27], [4.18, 1.18, 12.56], [2.62, 6.2, 13.12], [2.61, 2.86, 13.34], [1.81, 10.65, 13.39], [4.01, 4.59, 14.35], [0.4, 8.92, 14.39], [0.52, 0.13, 14.61], [1.97, 7.25, 15.17], [2.02, 1.86, 15.46], [2.17, 10.26, 17.26], [2.23, 4.88, 17.55], [3.68, 11.99, 18.11], [3.8, 3.2, 18.33], [0.18, 7.53, 18.38], [2.39, 1.47, 19.34], [1.59, 9.26, 19.38], [1.58, 5.93, 19.6], [0.02, 10.94, 20.16], [0.07, 4.2, 20.45], [4.12, 7.92, 22.26], [4.18, 1.18, 22.54], [2.62, 6.2, 23.1], [2.61, 2.86, 23.32], [1.81, 10.65, 23.37], [4.01, 4.59, 24.33], [0.4, 8.92, 24.37], [0.52, 0.13, 24.59], [1.97, 7.25, 25.16], [2.02, 1.86, 25.44], [2.17, 10.49, 27.42], [2.39, 5.01, 27.51], [3.8, 0.05, 28.38], [4.02, 3.42, 28.32], [0.19, 7.63, 28.33], [2.4, 1.7, 29.37], [1.53, 9.31, 29.41], [1.74, 6.14, 29.55], [-0.05, 10.98, 30.31], [0.34, 4.42, 30.5], [6.62, 10.37, 7.29], [6.69, 4.96, 7.44], [8.16, 12.05, 8.14], [8.25, 3.3, 8.28], [4.64, 7.64, 8.34], [6.84, 1.57, 9.28], [6.05, 9.35, 9.37], [6.05, 6.02, 9.49], [4.48, 11.0, 10.2], [4.52, 4.33, 10.37], [8.43, 7.92, 12.27], [8.48, 1.18, 12.56], [6.92, 6.2, 13.12], [6.91, 2.86, 13.34], [6.11, 10.65, 13.39], [8.32, 4.59, 14.35], [4.71, 8.92, 14.39], [4.82, 0.13, 14.61], [6.28, 7.25, 15.17], [6.33, 1.86, 15.46], [6.48, 10.26, 17.26], [6.53, 4.88, 17.55], [7.99, 11.99, 18.11], [8.1, 3.2, 18.33], [4.49, 7.53, 18.38], [6.7, 1.47, 19.34], [5.9, 9.26, 19.38], [5.89, 5.93, 19.6], [4.33, 10.94, 20.16], [4.38, 4.2, 20.45], [8.43, 7.92, 22.26], [8.48, 1.18, 22.54], [6.92, 6.2, 23.1], [6.91, 2.86, 23.32], [6.11, 10.65, 23.37], [8.32, 4.59, 24.33], [4.71, 8.92, 24.37], [4.82, 0.13, 24.59], [6.28, 7.25, 25.16], [6.33, 1.86, 25.44], [6.5, 10.52, 27.34], [6.44, 4.88, 27.5], [8.14, 0.07, 28.27], [7.99, 3.4, 28.27], [4.49, 7.72, 28.4], [6.64, 1.64, 29.32], [5.91, 9.39, 29.37], [5.78, 6.43, 30.1], [4.22, 10.86, 30.36], [4.39, 4.42, 30.47], [0.87, 10.71, 50.31], [4.28, 10.54, 50.23], [6.7, 12.03, 49.67], [6.21, 9.89, 49.6], [0.23, 6.25, 49.26], [4.57, 0.22, 49.2], [2.11, 9.24, 49.62], [2.49, 6.58, 48.65], [0.21, 8.3, 48.71], [5.16, 8.1, 48.44], [5.35, 10.84, 47.73], [0.17, 11.3, 47.38], [2.47, 9.6, 47.46], [2.16, 11.86, 46.63], [4.5, 9.15, 46.72], [0.26, 9.2, 46.75], [6.58, 6.57, 46.65], [6.85, 8.84, 46.05], [4.58, 7.13, 45.82], [0.95, 7.43, 45.63], [0.93, 10.38, 45.02], [4.55, 10.15, 44.84], [6.79, 11.9, 44.56], [6.46, 9.57, 43.96], [0.29, 6.1, 43.97], [4.64, 0.06, 43.93], [2.17, 8.76, 43.93], [2.53, 6.4, 43.35], [0.26, 8.13, 43.06], [5.24, 7.92, 42.87], [5.22, 10.95, 42.26], [0.23, 11.16, 42.08], [2.51, 9.43, 41.79], [2.14, 11.79, 41.2], [4.56, 9.15, 41.21], [0.26, 9.13, 41.17], [6.49, 6.53, 41.18], [6.82, 8.86, 40.58], [4.58, 7.12, 40.3], [0.96, 7.35, 40.12], [0.93, 10.38, 39.5], [4.55, 10.15, 39.32], [6.79, 11.9, 39.04], [6.46, 9.57, 38.44], [0.29, 6.1, 38.45], [4.64, 0.06, 38.41], [2.17, 8.76, 38.42], [2.53, 6.4, 37.83], [0.26, 8.13, 37.54], [5.24, 7.92, 37.36], [5.16, 10.92, 36.76], [0.25, 11.2, 36.53], [2.49, 9.45, 36.24], [2.24, 11.88, 35.74], [4.53, 9.12, 35.67], [0.29, 9.18, 35.7], [6.53, 6.5, 35.72], [6.8, 8.91, 35.14], [4.61, 7.11, 34.86], [0.91, 7.43, 34.6], [0.4, 10.07, 33.71], [4.57, 10.05, 33.72], [6.76, 11.66, 33.59], [6.69, 9.5, 33.1], [0.15, 5.89, 32.93], [4.4, 12.05, 33.03], [1.92, 8.38, 32.83], [2.48, 6.28, 32.79], [0.2, 7.71, 31.89], [5.16, 7.23, 31.55], [0.92, 4.65, 50.31], [4.34, 4.48, 50.23], [6.75, 5.97, 49.67], [6.26, 3.83, 49.6], [0.28, 0.19, 49.26], [4.52, 6.28, 49.2], [2.16, 3.18, 49.62], [2.55, 0.52, 48.65], [0.27, 2.23, 48.71], [5.21, 2.04, 48.44], [5.41, 4.78, 47.73], [0.22, 5.24, 47.38], [2.53, 3.54, 47.46], [2.21, 5.8, 46.63], [4.56, 3.09, 46.72], [0.31, 3.14, 46.75], [6.63, 0.5, 46.65], [6.91, 2.78, 46.05], [4.64, 1.07, 45.82], [1.01, 1.37, 45.63], [0.99, 4.32, 45.02], [4.6, 4.09, 44.84], [6.84, 5.84, 44.56], [6.51, 3.5, 43.96], [0.34, 0.04, 43.97], [4.59, 6.12, 43.93], [2.22, 2.7, 43.93], [2.59, 0.34, 43.35], [0.32, 2.07, 43.06], [5.3, 1.86, 42.87], [5.27, 4.89, 42.26], [0.29, 5.1, 42.08], [2.56, 3.37, 41.79], [2.19, 5.73, 41.2], [4.61, 3.09, 41.21], [0.32, 3.07, 41.17], [6.54, 0.47, 41.18], [6.87, 2.8, 40.58], [4.63, 1.06, 40.3], [1.02, 1.29, 40.12], [0.99, 4.32, 39.5], [4.6, 4.09, 39.32], [6.84, 5.84, 39.04], [6.51, 3.5, 38.44], [0.34, 0.04, 38.45], [4.59, 6.12, 38.41], [2.22, 2.7, 38.42], [2.59, 0.34, 37.83], [0.32, 2.07, 37.54], [5.3, 1.86, 37.36], [5.31, 4.86, 36.73], [0.24, 5.09, 36.56], [2.58, 3.43, 36.32], [2.16, 5.68, 35.65], [4.6, 3.08, 35.65], [0.23, 3.07, 35.66], [6.5, 0.41, 35.73], [6.83, 2.64, 34.95], [4.54, 0.94, 34.96], [1.13, 1.39, 34.7], [0.92, 4.22, 34.01], [4.52, 3.94, 33.73], [6.76, 5.78, 33.65], [6.46, 3.05, 32.76], [0.23, 12.08, 33.08], [4.53, 5.95, 33.11], [1.98, 2.49, 32.73], [2.45, 0.27, 32.73], [0.02, 1.83, 32.25], [5.24, 1.57, 32.1]], "relaxed_positions_A": [[2.31, 10.37, 7.29], [2.38, 4.96, 7.44], [3.85, 12.05, 8.14], [3.94, 3.3, 8.28], [0.33, 7.64, 8.34], [2.53, 1.57, 9.28], [1.75, 9.35, 9.37], [1.75, 6.02, 9.49], [0.17, 11.0, 10.2], [0.22, 4.33, 10.37], [4.12, 7.92, 12.27], [4.18, 1.18, 12.56], [2.62, 6.2, 13.12], [2.61, 2.86, 13.34], [1.81, 10.65, 13.39], [4.01, 4.59, 14.35], [0.4, 8.92, 14.39], [0.52, 0.13, 14.61], [1.97, 7.25, 15.17], [2.02, 1.86, 15.46], [2.17, 10.26, 17.26], [2.23, 4.88, 17.55], [3.68, 11.99, 18.11], [3.8, 3.2, 18.33], [0.18, 7.53, 18.38], [2.39, 1.47, 19.34], [1.59, 9.26, 19.38], [1.58, 5.93, 19.6], [0.02, 10.94, 20.16], [0.07, 4.2, 20.45], [4.12, 7.92, 22.26], [4.18, 1.18, 22.54], [2.62, 6.2, 23.1], [2.61, 2.86, 23.32], [1.81, 10.65, 23.37], [4.01, 4.59, 24.33], [0.4, 8.92, 24.37], [0.52, 0.13, 24.59], [1.97, 7.25, 25.16], [2.02, 1.86, 25.44], [2.14, 10.48, 27.42], [2.34, 5.0, 27.51], [3.78, 0.05, 28.37], [3.98, 3.41, 28.29], [0.19, 7.62, 28.29], [2.4, 1.7, 29.4], [1.51, 9.29, 29.4], [1.71, 6.13, 29.55], [-0.07, 10.97, 30.3], [0.33, 4.4, 30.51], [6.62, 10.37, 7.29], [6.69, 4.96, 7.44], [8.16, 12.05, 8.14], [8.25, 3.3, 8.28], [4.64, 7.64, 8.34], [6.84, 1.57, 9.28], [6.05, 9.35, 9.37], [6.05, 6.02, 9.49], [4.48, 11.0, 10.2], [4.52, 4.33, 10.37], [8.43, 7.92, 12.27], [8.48, 1.18, 12.56], [6.92, 6.2, 13.12], [6.91, 2.86, 13.34], [6.11, 10.65, 13.39], [8.32, 4.59, 14.35], [4.71, 8.92, 14.39], [4.82, 0.13, 14.61], [6.28, 7.25, 15.17], [6.33, 1.86, 15.46], [6.48, 10.26, 17.26], [6.53, 4.88, 17.55], [7.99, 11.99, 18.11], [8.1, 3.2, 18.33], [4.49, 7.53, 18.38], [6.7, 1.47, 19.34], [5.9, 9.26, 19.38], [5.89, 5.93, 19.6], [4.33, 10.94, 20.16], [4.38, 4.2, 20.45], [8.43, 7.92, 22.26], [8.48, 1.18, 22.54], [6.92, 6.2, 23.1], [6.91, 2.86, 23.32], [6.11, 10.65, 23.37], [8.32, 4.59, 24.33], [4.71, 8.92, 24.37], [4.82, 0.13, 24.59], [6.28, 7.25, 25.16], [6.33, 1.86, 25.44], [6.49, 10.51, 27.33], [6.47, 4.88, 27.51], [8.12, 0.08, 28.28], [7.97, 3.37, 28.25], [4.5, 7.72, 28.35], [6.65, 1.63, 29.37], [5.9, 9.38, 29.34], [5.77, 6.43, 30.08], [4.22, 10.88, 30.34], [4.37, 4.41, 30.43], [0.87, 10.71, 50.3], [4.28, 10.54, 50.22], [6.7, 12.03, 49.66], [6.21, 9.89, 49.59], [0.23, 6.25, 49.25], [4.57, 0.21, 49.19], [2.11, 9.23, 49.61], [2.49, 6.57, 48.64], [0.21, 8.29, 48.7], [5.16, 8.09, 48.43], [5.35, 10.84, 47.72], [0.17, 11.29, 47.37], [2.47, 9.59, 47.45], [2.16, 11.86, 46.62], [4.5, 9.14, 46.71], [0.26, 9.19, 46.74], [6.58, 6.56, 46.64], [6.85, 8.83, 46.04], [4.58, 7.12, 45.81], [0.95, 7.42, 45.62], [0.93, 10.38, 45.0], [4.55, 10.15, 44.83], [6.79, 11.89, 44.54], [6.46, 9.56, 43.95], [0.29, 6.1, 43.95], [4.64, 0.06, 43.92], [2.17, 8.75, 43.92], [2.53, 6.39, 43.34], [0.26, 8.12, 43.04], [5.24, 7.92, 42.86], [5.21, 10.95, 42.25], [0.23, 11.15, 42.07], [2.51, 9.43, 41.78], [2.14, 11.78, 41.19], [4.56, 9.15, 41.2], [0.26, 9.13, 41.16], [6.49, 6.53, 41.17], [6.82, 8.86, 40.57], [4.58, 7.12, 40.29], [0.96, 7.35, 40.1], [0.93, 10.38, 39.49], [4.55, 10.15, 39.31], [6.79, 11.89, 39.03], [6.46, 9.56, 38.43], [0.29, 6.1, 38.44], [4.64, 0.06, 38.4], [2.17, 8.75, 38.41], [2.53, 6.39, 37.82], [0.26, 8.12, 37.53], [5.24, 7.92, 37.35], [5.17, 10.91, 36.75], [0.25, 11.19, 36.52], [2.48, 9.44, 36.25], [2.23, 11.88, 35.73], [4.52, 9.11, 35.66], [0.3, 9.17, 35.69], [6.54, 6.49, 35.69], [6.81, 8.92, 35.14], [4.62, 7.11, 34.85], [0.91, 7.42, 34.59], [0.39, 10.07, 33.7], [4.58, 10.03, 33.72], [6.75, 11.65, 33.58], [6.7, 9.49, 33.1], [0.15, 5.87, 32.91], [4.4, 12.04, 33.02], [1.93, 8.36, 32.82], [2.49, 6.27, 32.79], [0.21, 7.7, 31.89], [5.16, 7.22, 31.53], [0.92, 4.65, 50.3], [4.34, 4.47, 50.22], [6.75, 5.97, 49.66], [6.26, 3.83, 49.59], [0.28, 0.19, 49.25], [4.52, 6.27, 49.19], [2.16, 3.17, 49.61], [2.55, 0.51, 48.64], [0.26, 2.23, 48.7], [5.21, 2.03, 48.43], [5.41, 4.78, 47.72], [0.22, 5.23, 47.37], [2.53, 3.53, 47.45], [2.21, 5.8, 46.62], [4.56, 3.08, 46.71], [0.31, 3.13, 46.74], [6.63, 0.5, 46.64], [6.91, 2.77, 46.04], [4.64, 1.06, 45.81], [1.01, 1.36, 45.62], [0.99, 4.32, 45.0], [4.6, 4.08, 44.83], [6.84, 5.83, 44.54], [6.51, 3.5, 43.95], [0.34, 0.04, 43.95], [4.59, 6.12, 43.92], [2.22, 2.69, 43.92], [2.59, 0.33, 43.34], [0.32, 2.06, 43.04], [5.3, 1.85, 42.86], [5.27, 4.89, 42.25], [0.29, 5.09, 42.07], [2.56, 3.37, 41.78], [2.19, 5.72, 41.19], [4.61, 3.09, 41.2], [0.32, 3.07, 41.16], [6.54, 0.47, 41.17], [6.87, 2.8, 40.57], [4.63, 1.05, 40.29], [1.02, 1.29, 40.1], [0.99, 4.32, 39.49], [4.6, 4.08, 39.31], [6.84, 5.83, 39.03], [6.51, 3.5, 38.43], [0.34, 0.04, 38.44], [4.59, 6.12, 38.4], [2.22, 2.69, 38.41], [2.59, 0.33, 37.82], [0.32, 2.06, 37.53], [5.3, 1.85, 37.35], [5.33, 4.85, 36.72], [0.25, 5.08, 36.56], [2.58, 3.42, 36.32], [2.15, 5.67, 35.63], [4.61, 3.07, 35.65], [0.23, 3.06, 35.65], [6.5, 0.4, 35.71], [6.83, 2.64, 34.94], [4.55, 0.94, 34.94], [1.12, 1.37, 34.7], [0.92, 4.23, 34.02], [4.54, 3.94, 33.74], [6.77, 5.78, 33.63], [6.47, 3.04, 32.76], [0.22, 12.06, 33.06], [4.54, 5.95, 33.1], [1.99, 2.47, 32.74], [2.45, 0.26, 32.72], [0.02, 1.84, 32.27], [5.22, 1.57, 32.12]], "largest_force_eV_per_A": 0.055}, "notes_on_the_results": {"warnings": ["The crystals have begun to react or mix, and the values include that. These atoms have lost at least half of their shortest bonds to their own crystal, and are bonded to the other: 1 O of BiInO₃ (from Bi to As).", "The comparison with measurements had no search of the whole zone, and took every spin–orbit shift from r²SCAN, so it doesn't test how the edges of BiInO₃ are found here."]}, "run_times": ["structure search with the learned potential PET-MAD and D3 (240 atoms): 520 s on 16 vCPUs (Intel Xeon).", "r²SCAN+rVV10 potentials and edges of a bulk crystal in our DFT code, 2 runs (20 atoms): 7 to 10 s each on 16 vCPUs (AMD EPYC).", "HSE06 band edges of a bulk crystal in our DFT code (20 atoms): 35 s on 16 vCPUs (AMD EPYC).", "HSE06 band edges of a bulk crystal in our DFT code (20 atoms): 13 s on 60 vCPUs (AMD EPYC).", "r²SCAN+rVV10 relaxation of a slab in our DFT code, 3 runs (100 to 240 atoms): 100 to 828 s each on 16 vCPUs (AMD EPYC).", "r²SCAN+rVV10 single point of a slab in our DFT code (240 atoms): 468 s on 60 vCPUs (Intel Xeon).", "r²SCAN+rVV10 single point of a slab in our DFT code, 2 runs (100 to 140 atoms): 141 to 196 s each on 16 vCPUs (AMD EPYC, Intel Xeon).", "HSE06 band edges of As₂Se₃, at listed points and over the zone, in our DFT code (20 atoms): 42 s on 16 vCPUs (Intel Xeon).", "HSE06 band edges of BiInO₃, at listed points and over the zone, in our DFT code (20 atoms): 39 s on 16 vCPUs (Intel Xeon).", "HSE06 band edges of BiInO₃ over the zone, without and with spin–orbit coupling, each started from r²SCAN, in our DFT code (20 atoms): 426 s on 16 vCPUs (Intel Xeon)."]}